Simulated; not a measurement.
{"formula": "Fr4US5", "space_group": "I4", "property": "orbital make-up of the electronic states", "method": {"name": "r²SCAN+rVV10, with Löwdin's projections of the states", "program": "our DFT code", "known_error": "In our tests on 61 crystals, our DFT code and VASP agreed within 0.05 eV on a centre and 1 point on a share nine times in ten, but another choice of orbitals often changes a share by 10 to 60% of itself, and typically moves a centre by 0.1 eV, or by 0.3 for an early metal's d and 0.7 for a metal's p."}, "notes": ["Our DFT code projects the states on free atoms' orbitals, made orthogonal by Löwdin's method, and our own script averages over energy, so counts and shares are approximate.", "A shell's centre is the mean energy of the middle 80% of its filled states, over all its element's atoms, and its marks are the means around their 10% and 90% points. Its count includes its share of the bonds, so a formally empty shell has one too.", "Energies are from the valence-band top, and states are counted down to −12 eV, or −17 for U 6d and S 3p. A shell may have gaps between its marks, so its centre is a mean and needn't be a level. Weight in a distant band can pull a mark far out, and the centre too.", "In reality the 5f states of U are much changed by spin–orbit coupling and by correlation, which are left out, so their figures are only a rough guide.", "The shares of the highest filled and the lowest empty state are means over any states that are degenerate with them. Those within 0.3 eV can differ, since a flatter band nearby can outweigh that state.", "The rest of the states lies in shells that aren't named, such as most elements' outer s, or in no orbital, as between the atoms. Most metals' empty p shells aren't projected on, so their neighbours' counts and shares take in part of that weight.", "The d shell of U is wide enough to take in part of the neighbours' states, so its weight in the filled states can be too high.", "The remaining notes are on the crystal's structure and ground state.", "Nearly all the compounds of Fr from which the hull is built are copies of like elements' compounds, so a missing competing phase is likelier than usual.", "The gap in r²SCAN+rVV10 is typically 20 to 30% too narrow, by our tests.", "With spin–orbit coupling a gap in r²SCAN+rVV10 is usually too narrow, so it needn't be nearer the real one than the gap without."], "structure": {"cell": {"a": 10.467, "c": 6.8}, "sites": [["Fr", "8c", 0.0764, 0.3131, 0], ["U", "2a", 0, 0, 0.469], ["S", "2a", 0, 0, 0.1018], ["S", "8c", 0.0887, 0.2217, 0.5033]], "relaxed_in": "r²SCAN+rVV10", "starting_structure": "a guess, made by putting other elements into another crystal's structure, with its cell estimated from like compounds, by learned potentials and a fit to DFT's volumes"}, "values": {"filled_shells": {"U 6d": {"electrons_per_atom": 2.9, "centre_eV": null, "lower_mark_eV": null, "upper_mark_eV": -1.7}, "U 5f": {"electrons_per_atom": 2.7, "centre_eV": -1.02, "lower_mark_eV": -1.8, "upper_mark_eV": -0.7}, "S 3p": {"electrons_per_atom": 4.7, "centre_eV": -1.33, "lower_mark_eV": -2.4, "upper_mark_eV": -0.4}}, "shares_within_0.3_eV_of_the_valence_band_top_percent": {"S 3p": 95, "U 5f": 1, "the rest": 4}, "shares_within_0.3_eV_of_the_conduction_band_bottom_percent": {"U 5f": 87, "S 3p": 10, "U 6d": 1, "the rest": 3}, "shares_of_the_highest_filled_state_percent": {"S 3p": 97, "the rest": 3}, "shares_of_the_lowest_empty_state_percent": {"U 5f": 99, "the rest": 1}}, "ground_state": {"method": "r²SCAN+rVV10", "program": "our DFT code", "energy_above_hull_meV_per_atom": 0, "magnetic_order": "none"}, "notes_on_the_results": {"notes": ["Part of U 6d lies far down, among the s bands, which pull its lower mark down to −11.4 eV, and can pull its centre too, which comes out at −3.70 eV, so neither is given as a value."]}, "run_times": {"this_property": ["Our DFT code, r²SCAN+rVV10 single point with density of states (10 atoms, 5×5×5 k-mesh, 10×10×10 k-mesh for the density of states): 1.7 min on 16 vCPUs (Intel Xeon)."]}}